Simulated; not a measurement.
{"film": "amorphous In–Ga oxide (In:Ga = 3:1)", "defect": "one H in an oxygen vacancy", "series": "Single H atoms in oxygen vacancies in amorphous In–Ga oxide (In:Ga = 3:1), from site to site", "method": "Plane-wave PAW DFT in our DFT code, at the one k-point (¼, ¼, ¼) and at the film's own fixed lattice. r²SCAN found the structures, with the middle of a smooth cutoff at 330 eV in the searches and then at 540 eV. HSE06, DD-PBE0 and HISS are single points at those structures, at 510 eV. DD-PBE0 has 1/ε∞ = 0.255 of exact exchange, by the film's calculated ε∞, and HISS is a double range-separated hybrid. An even number of electrons was relaxed without spin, and then tested for a lower magnetic state in r²SCAN, but in the hybrids only at saddles with a narrow gap. \"HSE06, relaxed\" is no single point, but has each structure converged again in HSE06. At each charge DFT relaxed starting structures about the site, and for a full shell that stayed there a learned potential proposed more. The lowest form at the site was taken, which needn't be the lowest in the cell. Where hops were searched, it then settled, step by step, into any lower minimum that it reaches with its electrons kept, either over less than 0.2 eV or, if that minimum is no hop away, by a way no higher than its lowest hop. Values are for the settled form unless they say otherwise. Only forms with the H on metal were searched, and a hydroxyl beside trapped electrons may lie lower. Further electrons count as the defect's if a metal within 4.2 Å of the H has a good share of them, so their trap may be a new bond beside it. Some starts at −1 moved metals or an O by 1 to 3 Å to make room for one, and how fast such a form arises is unknown. The learned potential followed up only the first round of those starts, and only where that gave a new or lower form. A hop moves an O or H by over 1.5 Å to another site, or changes what an H is bonded to. It keeps any trapped electrons at every minimum and saddle on its way, and in r²SCAN has a barrier back of at least 0.15 eV. Its barrier is r²SCAN's highest saddle over the start, with no zero-point energy or correction for images. Where it has several, those within 0.1 eV of that one were tested too, and some lower ones, as where its prefactor is large. Its rate adds the waiting time over any of them that lengthens the wait by a quarter or more in some method. An untested one may still be the slowest. A rate is along that one way, and counts no time in any minimum but the start. A hop's end may fall further. A single hop may be undone, so these aren't the activation energies of diffusion. Climbing-image nudged elastic bands (NEBs) ran towards the likeliest neighbouring minima. A saddle was sought at each hump, and any that converged was relaxed down both sides, until saddles, or NEBs with no hump, joined the two ends, or a few rounds had run. The lowest hops found are given, with each sort of end in turn. Rates are from harmonic transition-state theory with quantum modes and no thermal expansion, times Skodje and Truhlar's tunnelling factor for a parabolic barrier. A prefactor is one saddle's rate divided by exp(−barrier/kT), so it includes the zero-point energy, which the barrier leaves out. Every method's rate has r²SCAN's prefactor, in which any other mode within 15 cm⁻¹ of zero counts as 15. The modes are the whole cell's, at the lower cutoff. Structures and charges are r²SCAN's. In, Ga and Zn count as bonded to O within 2.65, 2.35 and 2.5 Å, and to H within 2.45, 2.2 and 2.25. A bond to O is broken or made if it passes that by 0.15 Å on both sides. Coordinates are in Å from the O, the vacant site, the H or the middle of two H.", "film's_making": "The film is modelled by 8 cubic, periodic and stoichiometric cells of 180 atoms, with no surface and no hydrogen of their own. A learned potential cooled each from a melt, at 10 K/ps from 1,900 to 700 K, at no pressure. r²SCAN relaxed the cells to zero pressure, though a cube keeps a shear stress of about 1 GPa, and aged them: it put a vacancy (neutral, and +2) or a proton at each O, or a hydride beside each metal atom, relaxed, undid that and relaxed again, and kept any form that was over 0.04 eV lower with no O–O or metal–metal bond. A wider search can still find lower ones. A sputtered or ALD film isn't made so, and its structure may differ.", "known_errors": "At 34 sites r²SCAN's search was repeated with twice the effort and another seed. Of their 50 lowest barriers, 37 stayed within 0.05 eV. The rest moved by a median of 24%, and three several-fold, mostly as the defect began in another form. At the full cutoff and with opposite finite differences, 12 hops' r²SCAN prefactors moved by 0.08 of a decade (root mean square; 20%), but the harmonic approximation itself wasn't tested. Converged again in cells eight times as large, in r²SCAN at the lower cutoff, 61 barriers moved by 0.10 eV (root mean square; 12% of their mean), and most where the defect rearranges the film widely. Nine more had saddles whose filled level lay over r²SCAN's conduction edge or within 0.3 eV of it, and at least four of those ionised. Even with their electrons kept at the defect, the nine fell by 25% on average (17% in HSE06 at those structures), and two by over 75%. At the same structures, 31 r²SCAN barriers differed in VASP by 0.05 eV (root mean square; 6%). Against the RPA at the same structures, 36 barriers of defects with H were on average 12% lower in r²SCAN, and 7 to 8% in HSE06 and DD-PBE0, while HISS's scattered by 12%. For 24 of bare vacancies, the root mean square difference was 5% in HSE06 and DD-PBE0, 10% in r²SCAN and 14% in HISS.", "lab_check": "We found no measured barrier or rate that is known to be this defect's, so these values are unchecked. Models of films' anneals and transistors' drift that were built on like calculations have missed their tests against measurements.", "cell": {"atoms": "In54 Ga18 O108", "side_Å": 13.25, "film's_density_g/cm³": 6.51}, "site": "cell 8, site 91 (In3Ga), an O that was chosen at random, apart from its cell's others", "charges": [{"charge": "+1", "start": {"vacant_O_site_in_the_perfect_film": {"its_metals_(and_how_many_O_each_has)": "Ga at 1.93 Å (5 O), In at 2.14 Å (5 O), In at 2.16 Å (6 O), In at 2.27 Å (6 O)", "Bader_charge_e": -1.28, "electron's_potential_energy_over_the_mean_at_O_eV": -0.4}, "hydrogen_is": "H on metal", "hydrogen": [{"nearest_O_Å": 2.445, "its_metals": "Ga at 1.81 Å (4 O), In at 1.96 Å (5 O), In at 2.23 Å (5 O)", "Bader_charge_e": -0.5}]}, "search": "36 relaxations at neighbouring places, 11 NEBs and 19 saddles", "ionising": "It can give electrons to the conduction band, as it becomes a hydroxyl. In r²SCAN the lowest such way found has its top 1.20 eV over the start. That is only an upper bound, and has no rate, since the band lies well over its true edge at this k-point.", "hops": [{"hop": "H moves among the metals", "saddles_on_the_way": 1, "H_moves_Å": [2.47], "film's_change": {"furthest_move": "O by 2.19 Å", "move_over_0.5_Å": "2 O", "bonds_broken": "2 In–O and 3 Ga–O", "bonds_made": "2 In–O and 1 Ga–O"}, "saddle": {"its_unstable_mode_moves_most": "O", "hydrogen": [{"nearest_O_Å": 2.429, "its_metals": "In at 1.98 Å (4 O), In at 2.27 Å (5 O), In at 2.39 Å (6 O)", "Bader_charge_e": -0.48}], "moving_O's_metals": "Ga at 1.83 Å (4 O), In at 2.12 Å (5 O), In at 2.50 Å (6 O)", "atoms_within_3.5_Å_of_the_moving_O_xyz": "O 0.00 0.00 0.00; Ga 1.32 -0.42 1.19; In 0.09 0.38 -2.08; In -1.26 1.95 0.92; H 0.12 2.37 -0.98; O -2.75 0.61 0.07; O 0.78 -2.05 1.87; O 3.00 -0.38 0.36; In -0.76 -2.88 0.76; In 1.95 2.40 -0.24; O -1.66 0.54 2.60; O 1.23 0.36 2.86; O 0.63 2.78 1.35; O 1.14 -1.42 -2.64; O 1.97 1.29 -2.32; O -1.57 -0.79 -2.90; In -3.04 -0.73 -1.44", "imaginary_wavenumber_cm⁻¹": 100}, "end": {"hydrogen_is": "H on metal", "hydrogen": [{"nearest_O_Å": 2.457, "its_metals": "In at 1.96 Å (4 O), In at 2.01 Å (5 O)", "Bader_charge_e": -0.48}]}, "end_over_the_start_eV": {"r²SCAN": 0.56, "HSE06": 0.57, "DD-PBE0": 0.56, "HISS": 0.51, "HSE06, relaxed": 0.54}, "barrier_eV": {"r²SCAN": 0.79, "HSE06": 0.77, "DD-PBE0": 0.77, "HISS": 0.72, "HSE06, relaxed": 0.75}, "barrier's_range_across_methods": {"eV": 0.07, "percent_of_their_mean": 9}, "zero-point_change_eV": -0.01, "rates": {"100 °C": {"prefactor_THz": 24.0, "log10_of_the_rate_per_second": {"r²SCAN": 2.7, "HSE06": 2.9, "DD-PBE0": 3.0, "HISS": 3.7, "HSE06, relaxed": 3.2}, "range_in_decades": 0.9, "H's_rate_over_D's": 1.2}, "250 °C": {"prefactor_THz": 25.0, "log10_of_the_rate_per_second": {"r²SCAN": 5.8, "HSE06": 5.9, "DD-PBE0": 6.0, "HISS": 6.5, "HSE06, relaxed": 6.1}, "range_in_decades": 0.7, "H's_rate_over_D's": 1.1}, "400 °C": {"prefactor_THz": 25.0, "log10_of_the_rate_per_second": {"r²SCAN": 7.5, "HSE06": 7.6, "DD-PBE0": 7.7, "HISS": 8.0, "HSE06, relaxed": 7.8}, "range_in_decades": 0.5, "H's_rate_over_D's": 1.1}}}, {"hop": "H moves among the metals", "saddles_on_the_way": 1, "H_moves_Å": [3.98], "film's_change": {"furthest_move": "O by 2.38 Å", "move_over_0.5_Å": "4 O", "bonds_broken": "5 In–O and 3 Ga–O", "bonds_made": "5 In–O and 1 Ga–O"}, "saddle": {"its_unstable_mode_moves_most": "H", "hydrogen": [{"nearest_O_Å": 2.051, "its_metals": "Ga at 1.65 Å (4 O), In at 1.66 Å (4 O)", "Bader_charge_e": -0.38}], "atoms_within_3.5_Å_of_the_moving_H_xyz": "H 0.00 0.00 0.00; Ga -0.65 -1.44 0.47; In 0.09 1.45 -0.80; O 1.14 -1.67 -0.32; O 1.53 0.95 1.55; O -0.80 -0.69 2.20; O -2.12 -1.06 -0.64; O -1.48 1.91 0.65; In -0.43 1.34 2.45; O 2.10 1.10 -1.58; O -0.07 0.28 -2.88; In 2.45 -0.98 1.64; In 1.81 -0.97 -2.42; In -1.85 -0.80 -2.71; In -3.29 0.84 0.40", "imaginary_wavenumber_cm⁻¹": 120}, "end": {"hydrogen_is": "H on metal", "hydrogen": [{"nearest_O_Å": 2.388, "its_metals": "Ga at 1.73 Å (5 O), In at 1.94 Å (5 O)", "Bader_charge_e": -0.49}]}, "end_over_the_start_eV": {"r²SCAN": 0.34, "HSE06": 0.4, "DD-PBE0": 0.39, "HISS": 0.4, "HSE06, relaxed": 0.38}, "barrier_eV": {"r²SCAN": 1.24, "HSE06": 1.25, "DD-PBE0": 1.25, "HISS": 1.23, "HSE06, relaxed": 1.2}, "barrier's_range_across_methods": {"eV": 0.05, "percent_of_their_mean": 4}, "zero-point_change_eV": 0.04, "rates": {"100 °C": {"prefactor_THz": 14.0, "log10_of_the_rate_per_second": {"r²SCAN": -3.6, "HSE06": -3.7, "DD-PBE0": -3.7, "HISS": -3.4, "HSE06, relaxed": -3.1}, "range_in_decades": 0.6, "H's_rate_over_D's": 0.7}, "250 °C": {"prefactor_THz": 24.0, "log10_of_the_rate_per_second": {"r²SCAN": 1.4, "HSE06": 1.3, "DD-PBE0": 1.3, "HISS": 1.6, "HSE06, relaxed": 1.8}, "range_in_decades": 0.5, "H's_rate_over_D's": 0.8}, "400 °C": {"prefactor_THz": 32.0, "log10_of_the_rate_per_second": {"r²SCAN": 4.2, "HSE06": 4.1, "DD-PBE0": 4.1, "HISS": 4.3, "HSE06, relaxed": 4.5}, "range_in_decades": 0.4, "H's_rate_over_D's": 0.9}}}, {"hop": "from H on metal to a hydroxyl", "saddles_on_the_way": 1, "H_moves_Å": [2.21], "film's_change": {"furthest_move": "O by 0.56 Å", "move_over_0.5_Å": "1 O", "bonds_broken": "2 Ga–O"}, "saddle": {"its_unstable_mode_moves_most": "H", "hydrogen": [{"nearest_O_Å": 1.531, "its_metals": "Ga at 1.63 Å (3 O), In at 2.36 Å (5 O)", "Bader_charge_e": -0.14}], "atoms_within_3.5_Å_of_the_moving_H_xyz": "H 0.00 0.00 0.00; O 0.20 -0.17 1.51; Ga 0.41 -1.40 -0.73; O -0.38 2.24 -0.15; In 1.20 1.48 -1.40; In 0.55 1.80 1.77; In -2.27 1.44 -0.33; O -0.17 -2.68 0.51; O 2.25 -1.22 -1.14; O 2.41 1.35 0.52; O -2.61 -0.05 1.28; In -1.31 -1.29 2.37; O -0.48 -2.22 -2.18; O -2.91 -0.35 -1.40", "imaginary_wavenumber_cm⁻¹": 1184}, "end": {"hydrogen_is": "a hydroxyl", "hydrogen": [{"nearest_O_Å": 0.974, "next_O_Å": 2.4, "between_those_O_Å": 2.96, "nearest_O's_metals": "In at 2.07 Å (6 O), In at 2.12 Å (6 O)", "Bader_charge_e": 0.49}], "trapped_electrons": {"of_the_highest_filled_level": "Ga with 3 O has 20% (and gains 0.79 e), In with 5 O has 9% (and gains 0.27 e)", "closest_of_those_metals": "Ga–In at 2.83 Å, against 3.13 in the perfect film"}}, "end_over_the_start_eV": {"r²SCAN": 0.32, "HSE06": 0.18, "DD-PBE0": 0.18, "HISS": 0.21, "HSE06, relaxed": 0.17}, "barrier_eV": {"r²SCAN": 1.42, "HSE06": 1.46, "DD-PBE0": 1.47, "HISS": 1.59, "HSE06, relaxed": 1.45}, "barrier's_range_across_methods": {"eV": 0.17, "percent_of_their_mean": 12}, "zero-point_change_eV": -0.03, "rates": {"100 °C": {"prefactor_THz": 59.0, "log10_of_the_rate_per_second": {"r²SCAN": -5.4, "HSE06": -5.9, "DD-PBE0": -6.1, "HISS": -7.7, "HSE06, relaxed": -5.8}, "range_in_decades": 2.3, "H's_rate_over_D's": 2.7}, "250 °C": {"prefactor_THz": 31.0, "log10_of_the_rate_per_second": {"r²SCAN": -0.2, "HSE06": -0.5, "DD-PBE0": -0.7, "HISS": -1.9, "HSE06, relaxed": -0.5}, "range_in_decades": 1.6, "H's_rate_over_D's": 1.8}, "400 °C": {"prefactor_THz": 25.0, "log10_of_the_rate_per_second": {"r²SCAN": 2.8, "HSE06": 2.5, "DD-PBE0": 2.4, "HISS": 1.5, "HSE06, relaxed": 2.6}, "range_in_decades": 1.3, "H's_rate_over_D's": 1.6}}}]}], "note_on_the_runs": "A run of rough relaxations has up to four, with the time of all and the steps of the longest.", "run_times": ["rough r²SCAN relaxations of a search, in our DFT code, 9 runs (180 atoms): 395 to 783 s each on 8 vCPUs (AMD EPYC, Intel Xeon).", "rough r²SCAN bands, with their saddles and descents, in our DFT code, 11 runs (180 atoms): 518 to 5,008 s each on 8 vCPUs (AMD EPYC, Intel Xeon).", "r²SCAN saddle search and single point, in our DFT code, 4 runs (180 atoms): 278 to 722 s each on 8 vCPUs (AMD EPYC, Intel Xeon).", "single points in HSE06, DD-PBE0, HISS, with the search for lower states, in our DFT code, 5 runs (180 atoms): 759 to 2,871 s each on 16 vCPUs (AMD EPYC).", "HSE06 saddle search and single point, in our DFT code, 3 runs (180 atoms): 721 to 1,618 s each on 16 vCPUs (AMD EPYC).", "r²SCAN relaxation and single point, in our DFT code, 3 runs (180 atoms): 679 to 1,869 s each on 8 vCPUs (Intel Xeon).", "HSE06 relaxation and single point, in our DFT code, 3 runs (180 atoms): 518 to 999 s each on 16 vCPUs (AMD EPYC, Intel Xeon).", "the whole cell's rough r²SCAN force constants, by finite differences, in our DFT code, 4 runs (180 atoms): 217 to 257 s each on one H100.", "single points in HSE06, DD-PBE0, HISS, with the search for lower states, in our DFT code (180 atoms): 49 s on one H100."]}